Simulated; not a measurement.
{"material": "amorphous Si₅₂Ta₃₁Y₁₇ oxide", "family": "silicate, aluminate and oxynitride glasses", "design": {"Al": 0, "Mg": 0, "Sr": 0, "La": 0, "Y": 17, "Sc": 0, "Ta": 31, "Ti": 0, "nitrogen": 0}, "nominal_atomic_percent": {"Si": 16.94, "Ta": 10.1, "Y": 5.54, "O": 67.43}, "method": "One small cell of this glass, which a learned potential quenched from the melt. r²SCAN in the DFT code relaxed the atoms without spin, in a cell whose volume the potential had set, and HSE06 was run on the result. A gap lies between a cell's highest filled and lowest empty levels at Γ, so tail and defect states count. The formation energy is from the elements' crystals and O₂ and N₂ molecules, with no correction. The quench is many orders of magnitude faster than any real melt's, and the glass has no hydrogen or pores, so a deposited film may be denser or lighter. This composition may crystallise or unmix when it is really melted.", "check_against_measurements": "None of these values has been checked against measurements.", "atoms_in_the_cell": {"O": 51, "Si": 13, "Ta": 7, "Y": 5}, "shows_crystalline_order": false, "formation_energy_ev_per_atom": -3.08, "r2scan_gap_ev": 4.447, "hse06_gap_ev": 5.642, "relaxation": {"converged": true, "steps": 8, "energy_change_ev": -0.198, "largest_force_left_ev_per_angstrom": 0.039}, "structure_from_the_learned_potential": {"cubic_cell_side_angstrom": 10.405, "positions_angstrom": {"O": [[4.186, 2.329, 8.643], [0.139, 2.139, 4.542], [10.259, 5.483, 8.752], [4.975, 6.594, 3.579], [4.93, 0.932, 4.143], [3.953, 3.024, 3.048], [2.168, 9.08, 1.502], [10.292, 4.796, 6.122], [8.599, 9.035, 8.006], [9.493, 4.484, 3.778], [6.007, 0.775, 10.113], [8.736, 0.188, 0.175], [1.782, 7.592, 7.894], [8.957, 3.509, 10.248], [5.809, 8.954, 4.274], [7.019, 0.369, 2.627], [4.883, 2.82, 0.66], [7.884, 6.22, 6.311], [6.973, 4.938, 4.164], [3.998, 8.402, 10.083], [1.056, 3.287, 2.32], [2.933, 2.455, 5.318], [0.85, 9.801, 9.564], [0.413, 9.645, 4.9], [0.354, 5.28, 0.817], [3.424, 0.583, 0.149], [1.551, 2.962, 7.666], [4.642, 9.632, 2.044], [3.052, 4.86, 1.559], [3.188, 8.461, 4.304], [9.452, 7.971, 1.039], [8.271, 5.999, 10.349], [4.944, 7.447, 6.122], [1.999, 3.548, 10.144], [2.469, 0.714, 3.478], [9.913, 1.198, 6.983], [8.97, 2.236, 2.546], [2.516, 5.184, 7.136], [7.737, 0.404, 5.767], [0.67, 7.67, 3.478], [1.99, 0.299, 6.731], [0.123, 10.295, 2.418], [7.278, 6.835, 2.231], [4.131, 5.299, 9.078], [8.586, 8.48, 4.422], [7.102, 8.408, 0.068], [7.622, 1.21, 8.292], [5.916, 9.038, 8.004], [10.386, 7.449, 6.128], [8.048, 3.029, 6.296], [5.707, 4.747, 1.924]], "Si": [[6.282, 5.811, 3.005], [4.589, 1.571, 10.04], [1.58, 4.273, 1.139], [3.58, 1.8, 4.0], [3.616, 9.473, 0.767], [9.529, 4.993, 10.152], [8.294, 1.485, 6.853], [10.146, 3.108, 3.258], [10.116, 8.126, 4.681], [4.356, 3.903, 1.781], [5.635, 10.211, 3.197], [7.969, 7.286, 0.845], [4.644, 7.798, 4.593]], "Ta": [[1.773, 9.347, 3.379], [0.816, 6.013, 7.253], [10.264, 9.614, 0.674], [8.438, 4.7, 5.44], [3.045, 3.874, 8.596], [1.295, 1.876, 6.196], [7.205, 9.784, 9.101]], "Y": [[8.85, 0.392, 3.88], [0.433, 9.398, 7.494], [4.023, 7.374, 8.236], [7.171, 8.348, 6.21], [7.705, 2.056, 0.761]]}}, "structure_relaxed_by_dft": {"cubic_cell_side_angstrom": 10.405, "positions_angstrom": {"O": [[4.172, 2.284, 8.666], [0.116, 2.155, 4.526], [10.29, 5.524, 8.756], [4.935, 6.582, 3.577], [4.96, 0.914, 4.124], [3.975, 3.048, 3.11], [2.182, 9.028, 1.508], [10.274, 4.858, 6.087], [8.561, 9.075, 7.963], [9.473, 4.506, 3.745], [6.018, 0.783, 10.133], [8.758, 0.185, 0.178], [1.803, 7.626, 7.852], [9.014, 3.527, 10.211], [5.832, 8.921, 4.272], [7.05, 0.318, 2.629], [4.79, 2.796, 0.685], [7.885, 6.222, 6.306], [6.975, 4.992, 4.148], [3.994, 8.337, 10.084], [1.025, 3.29, 2.291], [2.935, 2.423, 5.348], [0.828, 9.696, 9.59], [0.433, 9.677, 4.903], [0.367, 5.321, 0.821], [3.44, 0.518, 0.141], [1.508, 3.011, 7.631], [4.673, 9.601, 2.026], [3.039, 4.852, 1.571], [3.213, 8.476, 4.309], [9.406, 7.983, 1.085], [8.277, 5.991, 10.359], [4.941, 7.424, 6.135], [1.966, 3.553, 10.146], [2.515, 0.711, 3.475], [9.909, 1.199, 6.953], [8.953, 2.252, 2.524], [2.532, 5.219, 7.194], [7.734, 0.415, 5.769], [0.711, 7.675, 3.507], [2.004, 0.335, 6.807], [0.177, 10.299, 2.415], [7.204, 6.866, 2.2], [4.109, 5.222, 9.116], [8.619, 8.496, 4.428], [7.096, 8.388, 10.395], [7.629, 1.23, 8.303], [5.897, 9.1, 7.976], [10.381, 7.48, 6.15], [8.051, 3.039, 6.288], [5.689, 4.749, 1.905]], "Si": [[6.246, 5.819, 2.989], [4.587, 1.538, 10.063], [1.568, 4.296, 1.152], [3.607, 1.793, 4.035], [3.629, 9.413, 0.767], [9.558, 5.021, 10.147], [8.288, 1.492, 6.855], [10.125, 3.125, 3.251], [10.151, 8.15, 4.696], [4.334, 3.893, 1.808], [5.657, 10.177, 3.188], [7.937, 7.3, 0.828], [4.65, 7.792, 4.605]], "Ta": [[1.805, 9.358, 3.375], [0.836, 6.009, 7.235], [10.243, 9.603, 0.697], [8.431, 4.707, 5.426], [3.031, 3.819, 8.623], [1.274, 1.878, 6.218], [7.183, 9.801, 9.061]], "Y": [[8.876, 0.412, 3.891], [0.449, 9.411, 7.505], [3.958, 7.29, 8.229], [7.192, 8.366, 6.199], [7.76, 2.07, 0.712]]}}, "run_times": ["a learned potential's quench at 7 K/ps in LAMMPS, 4 melts to a run, 4 runs (396 to 399 atoms): 3,634 to 4,031 s each on 4 vCPUs (AMD EPYC).", "a learned potential's quench of 6 small cells in LAMMPS (80 atoms): 263 s on 4 vCPUs (AMD EPYC).", "r²SCAN relaxation, 6 runs (76 to 80 atoms): 75 to 226 s each on 16 vCPUs (Intel Xeon).", "r²SCAN single point, 6 runs (76 to 80 atoms): 9 to 28 s each on 16 vCPUs (Intel Xeon).", "HSE06 single point, 6 runs (76 to 80 atoms): 18 to 38 s each on 16 vCPUs (Intel Xeon)."]}